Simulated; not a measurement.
{"material": "Pnnm InS(010) on F-43m CdTe(110)", "family": "junctions of semiconductors and insulators", "design": {"substrate": "CdTe", "film": "InS", "fit": 1}, "method": "One abrupt interface between two stoichiometric slabs in vacuum, at 0 K, with the film strained to the substrate. Indices are on the axes of each space group's standard setting. Each crystal was relaxed beforehand in r²SCAN+rVV10 in VASP. The learned potential PET-MAD ranked its faces and endings, and with D3 chose the arrangement, and but for magnetic metals and some other magnets set the film's thinning and inner displacements and each slab's far face, which DFT holds as they are. r²SCAN+rVV10 in our DFT code (PAW, 480 eV, dipole correction) relaxed up to 6 Å on each side of the interface, and the same atoms of each slab alone, for up to three pairs of endings. The values are those of the pair with the highest work of separation less the cost of its two cuts, which is the potential's less what the bare slabs gain in DFT. Band edges are those of the unstrained bulk crystals in HSE06, plus any spin–orbit shift from r²SCAN in VASP, lined up by the atoms' potentials in each slab's middle, and followed to the interface along any field there.", "check_against_measurements": {"summary": "The valence offsets were compared with published measurements on 103 pairs, whatever face was measured, and the conduction offsets on 40, many of them derived from measured gaps. They were 0.91 and 0.93 eV off (root mean square). Half of the valence offsets were within 0.38 eV, but 19 missed by over 1 eV, and the worst by 3.9 eV. Sorted afterwards, those with a face that is said to be made neutral by a partly filled plane, or with a warning of a field, did no better than predicting no change, and those with a gap of over 6 eV were about 1.2 eV off. The work and the dipole are unchecked. About a fifth of the library was added after this comparison: most of its magnets, ordered alloys and semimetals, every crystal of over 24 atoms, and those with Pr, Nd or a noble gas.", "properties": {"valence offset": {"bar": "missed, with a mean error in a change of 0.92 eV, against a bar of 0.35 and 1.76 for predicting no change", "least_change_taken_as_resolved": "0.95 eV"}, "conduction offset": {"bar": "missed, with a mean error in a change of 0.70 eV, against a bar of 0.35 and 1.42 for predicting no change", "least_change_taken_as_resolved": "0.95 eV"}}}, "known_limit": "Our DFT code often warns that a k-mesh, which is shifted off Γ, lacks the crystal's symmetry. For 107 bulk crystals with that warning, the HSE06 gaps were within 0.1 eV of VASP's. Its effect on the slabs is untested.", "warnings": ["Nothing tests how far the two crystals would react in time, or whether this interface could be grown. Other faces, endings or oxygen contents can give very different values."], "substrate": {"formula": "CdTe", "space_group": "F-43m", "lattice_lengths_A": [6.527, 6.527, 6.527], "face": "(110)", "cells_in_the_ending": 1, "outer_planes_before_relaxing": "CdTe, CdTe at 2.3 Å", "on_the_relaxed_bare_face": "each element's outermost atom lies at a depth of 0.0 Å for Te and 0.8 Å for Cd", "hse06_gap_eV": 1.29, "r2scan_rvv10_gap_without_spin_orbit_coupling_eV": 1.17, "spin_orbit_coupling_included": true, "bare_ionisation_energy_eV": 5.45, "bare_electron_affinity_eV": 4.16}, "film": {"formula": "InS", "space_group": "Pnnm", "lattice_lengths_A": [4.488, 10.7, 3.954], "face": "(010)", "cells_in_the_ending": 1, "outer_planes_before_relaxing": "S, In at 0.4 Å, In at 2.9 Å", "on_the_relaxed_bare_face": "each element's outermost atom lies at a depth of 0.0 Å for S and 1.1 Å for In", "note": "The lattice lengths are the unstrained crystal's, and the bare levels the strained film's.", "hse06_gap_eV": 1.89, "r2scan_rvv10_gap_without_spin_orbit_coupling_eV": 1.48, "spin_orbit_coupling_included": true, "bare_ionisation_energy_eV": 6.92, "bare_electron_affinity_eV": 5.04}, "fit": "5 cells of InS(010) on 3 of CdTe(110), with [100] along [1-10], in 90.4 Å² and 160 atoms; the film is strained by +2.8% and −1.0% in the plane and −0.4% along its normal", "values": {"valence_offset_eV": -0.37, "conduction_offset_eV": 0.22, "work_of_separation_J_per_m2": 0.5, "shortest_distance_across_A": 2.54, "interface_dipole_eV": 1.1, "alignment": "straddling (type I), with the lower conduction edge in CdTe and the higher valence edge in CdTe"}, "standard_errors": {}, "definitions": {"valence_offset_eV": "The film's valence edge less the substrate's.", "conduction_offset_eV": "The film's conduction edge less the substrate's.", "work_of_separation_J_per_m2": "The energy to part the interface into two relaxed slabs, with the film still strained.", "shortest_distance_across_A": "The shortest distance between an atom of the substrate and one of the film.", "interface_dipole_eV": "How far joining raises the film's levels against the substrate's, from where a common vacuum level puts them."}, "search": ["the learned potential PET-MAD, with D3's dispersion, relaxed 32 placings, and has a work of separation of 0.50 J/m² for this one", "CdTe ends, before relaxing and in one cell of its face, in CdTe, CdTe at 2.3 Å", "InS ends, before relaxing and in one cell of its face, in S, In at 0.4 Å, In at 2.9 Å"], "other_endings": [], "bonding": "shortest distance across 2.54 Å (S–Cd, the film's atom first); contacts within 1.17 times their covalent radii and 0.7 Å of both atoms' shortest: S–Cd 3.3 per nm² at 2.54–2.61 Å, In–Te 3.3 per nm² at 2.93–2.97 Å", "structure": {"cell_A": [[4.615, 0.0, 0.0], [0.0, 19.581, 0.0], [0.0, 0.0, 64.0]], "symbols": "Cd Te Cd Te Cd Te Cd Te Cd Te Cd Te Cd Te Cd Te Cd Te Cd Te Cd Te Cd Te Cd Te Cd Te Cd Te Cd Te Cd Te Cd Te Cd Te Cd Te Cd Te Cd Te Cd Te Cd Te Cd Te Cd Te Cd Te Cd Te Cd Te Cd Te S In In S S In In S S In In S S In In S S In In S S In In S S In In S S In In S S In In S S In In S S In In S S In In S S In In S S In In S S In In S S In In S S In In S S In In S S In In S S In In S S In In S S In In S S In In S S In In S S In In S", "substrate_atoms": 60, "positions_from_the_learned_potential_A": [[2.3, 3.73, 8.57], [4.61, 5.04, 7.76], [4.61, 19.51, 10.18], [2.3, 1.58, 10.31], [2.31, 3.26, 12.57], [0.0, 4.9, 12.57], [0.0, 6.53, 14.88], [2.31, 1.63, 14.88], [2.31, 3.26, 17.19], [0.0, 4.9, 17.19], [0.0, 0.0, 19.49], [2.31, 1.63, 19.49], [2.31, 3.26, 21.8], [0.0, 4.9, 21.8], [0.0, 0.0, 24.11], [2.31, 1.63, 24.11], [2.13, 3.3, 26.27], [4.46, 4.77, 26.18], [0.06, 0.44, 28.7], [2.35, 2.1, 28.74], [2.3, 10.26, 8.57], [4.61, 11.57, 7.76], [4.61, 6.46, 10.18], [2.3, 8.11, 10.31], [2.31, 9.79, 12.57], [0.0, 11.42, 12.57], [0.0, 13.05, 14.88], [2.31, 8.16, 14.88], [2.31, 9.79, 17.19], [0.0, 11.42, 17.19], [0.0, 6.53, 19.49], [2.31, 8.16, 19.49], [2.31, 9.79, 21.8], [0.0, 11.42, 21.8], [0.0, 6.53, 24.11], [2.31, 8.16, 24.11], [2.29, 9.59, 26.58], [4.61, 11.24, 26.4], [0.03, 6.07, 28.57], [2.35, 7.66, 28.7], [2.3, 16.79, 8.57], [4.61, 18.09, 7.76], [4.61, 12.99, 10.18], [2.3, 14.63, 10.31], [2.31, 16.32, 12.57], [0.0, 17.95, 12.57], [0.0, 19.58, 14.88], [2.31, 14.69, 14.88], [2.31, 16.32, 17.19], [0.0, 17.95, 17.19], [0.0, 13.05, 19.49], [2.31, 14.69, 19.49], [2.31, 16.32, 21.8], [0.0, 17.95, 21.8], [0.0, 13.05, 24.11], [2.31, 14.69, 24.11], [2.27, 16.48, 26.41], [4.59, 18.14, 26.57], [0.19, 13.06, 28.46], [2.49, 14.69, 28.57], [4.06, 17.05, 56.24], [3.05, 19.01, 55.21], [1.61, 18.99, 52.83], [0.0, 17.04, 52.5], [2.32, 19.0, 50.42], [3.92, 17.03, 50.05], [0.44, 16.96, 47.51], [2.04, 18.92, 47.14], [4.35, 16.96, 45.09], [2.75, 18.92, 44.72], [1.61, 18.99, 42.18], [0.01, 17.04, 41.82], [2.32, 19.0, 39.76], [3.92, 17.03, 39.39], [0.44, 16.96, 36.85], [2.04, 18.92, 36.48], [4.37, 16.94, 34.4], [2.83, 18.93, 34.13], [1.19, 18.56, 32.01], [0.1, 16.87, 30.72], [4.06, 13.13, 56.24], [3.05, 15.09, 55.21], [1.61, 15.08, 52.83], [0.0, 13.12, 52.5], [2.32, 15.08, 50.42], [3.92, 13.12, 50.05], [0.44, 13.05, 47.51], [2.04, 15.0, 47.14], [4.35, 13.04, 45.09], [2.75, 15.0, 44.72], [1.61, 15.08, 42.18], [0.01, 13.12, 41.82], [2.32, 15.08, 39.76], [3.92, 13.12, 39.39], [0.44, 13.05, 36.85], [2.04, 15.0, 36.48], [4.37, 13.06, 34.41], [2.7, 14.99, 33.98], [1.63, 14.98, 31.33], [0.1, 12.92, 31.02], [4.06, 9.22, 56.24], [3.05, 11.18, 55.21], [1.61, 11.16, 52.83], [0.0, 9.2, 52.5], [2.32, 11.16, 50.42], [3.92, 9.2, 50.05], [0.44, 9.13, 47.51], [2.04, 11.09, 47.14], [4.35, 9.12, 45.09], [2.75, 11.09, 44.72], [1.61, 11.16, 42.18], [0.01, 9.2, 41.82], [2.32, 11.16, 39.76], [3.92, 9.2, 39.39], [0.44, 9.13, 36.85], [2.04, 11.09, 36.48], [4.36, 9.1, 34.44], [2.83, 11.08, 34.12], [1.28, 10.94, 31.89], [4.49, 9.19, 31.02], [4.06, 5.3, 56.24], [3.05, 7.26, 55.21], [1.61, 7.25, 52.83], [0.0, 5.29, 52.5], [2.32, 7.25, 50.42], [3.92, 5.29, 50.05], [0.44, 5.21, 47.51], [2.04, 7.17, 47.14], [4.35, 5.21, 45.09], [2.75, 7.17, 44.72], [1.61, 7.25, 42.18], [0.01, 5.29, 41.82], [2.32, 7.25, 39.76], [3.92, 5.29, 39.39], [0.44, 5.21, 36.85], [2.04, 7.17, 36.48], [4.31, 5.2, 34.4], [2.71, 7.16, 34.01], [1.46, 7.29, 31.48], [0.12, 5.12, 30.93], [4.06, 1.38, 56.24], [3.05, 3.34, 55.21], [1.61, 3.33, 52.83], [0.0, 1.37, 52.5], [2.32, 3.33, 50.42], [3.92, 1.37, 50.05], [0.44, 1.3, 47.51], [2.04, 3.25, 47.14], [4.35, 1.29, 45.09], [2.75, 3.25, 44.72], [1.61, 3.33, 42.18], [0.01, 1.37, 41.82], [2.32, 3.33, 39.76], [3.92, 1.37, 39.39], [0.44, 1.3, 36.85], [2.04, 3.25, 36.48], [4.35, 1.33, 34.45], [2.68, 3.26, 34.0], [1.5, 3.02, 31.4], [4.52, 0.95, 31.27]], "relaxed_positions_A": [[2.3, 3.73, 8.57], [4.61, 5.04, 7.76], [4.61, 19.51, 10.18], [2.3, 1.58, 10.31], [2.31, 3.26, 12.57], [0.0, 4.9, 12.57], [0.0, 6.53, 14.88], [2.31, 1.63, 14.88], [2.31, 3.26, 17.19], [0.0, 4.9, 17.19], [0.0, 0.0, 19.49], [2.31, 1.63, 19.49], [2.31, 3.26, 21.8], [0.0, 4.9, 21.8], [0.0, 0.0, 24.11], [2.31, 1.63, 24.11], [2.13, 3.3, 26.28], [4.46, 4.77, 26.18], [0.03, 0.43, 28.72], [2.32, 2.09, 28.73], [2.3, 10.26, 8.57], [4.61, 11.57, 7.76], [4.61, 6.46, 10.18], [2.3, 8.11, 10.31], [2.31, 9.79, 12.57], [0.0, 11.42, 12.57], [0.0, 13.05, 14.88], [2.31, 8.16, 14.88], [2.31, 9.79, 17.19], [0.0, 11.42, 17.19], [0.0, 6.53, 19.49], [2.31, 8.16, 19.49], [2.31, 9.79, 21.8], [0.0, 11.42, 21.8], [0.0, 6.53, 24.11], [2.31, 8.16, 24.11], [2.29, 9.59, 26.59], [4.61, 11.24, 26.39], [0.03, 6.07, 28.57], [2.34, 7.66, 28.69], [2.3, 16.79, 8.57], [4.61, 18.09, 7.76], [4.61, 12.99, 10.18], [2.3, 14.63, 10.31], [2.31, 16.32, 12.57], [0.0, 17.95, 12.57], [0.0, 19.58, 14.88], [2.31, 14.69, 14.88], [2.31, 16.32, 17.19], [0.0, 17.95, 17.19], [0.0, 13.05, 19.49], [2.31, 14.69, 19.49], [2.31, 16.32, 21.8], [0.0, 17.95, 21.8], [0.0, 13.05, 24.11], [2.31, 14.69, 24.11], [2.27, 16.48, 26.41], [4.59, 18.14, 26.57], [0.19, 13.06, 28.47], [2.49, 14.68, 28.56], [4.09, 17.04, 56.24], [3.07, 19.0, 55.21], [1.64, 18.99, 52.84], [0.03, 17.03, 52.5], [2.34, 18.99, 50.42], [3.94, 17.03, 50.06], [0.47, 16.96, 47.51], [2.07, 18.91, 47.15], [4.37, 16.95, 45.09], [2.78, 18.91, 44.73], [1.64, 18.99, 42.18], [0.03, 17.03, 41.82], [2.34, 18.99, 39.76], [3.94, 17.03, 39.4], [0.47, 16.96, 36.85], [2.07, 18.91, 36.49], [4.39, 16.92, 34.4], [2.86, 18.93, 34.14], [1.19, 18.56, 32.05], [0.11, 16.89, 30.7], [4.09, 13.13, 56.24], [3.07, 15.09, 55.21], [1.64, 15.07, 52.84], [0.03, 13.12, 52.5], [2.34, 15.07, 50.42], [3.94, 13.11, 50.06], [0.47, 13.04, 47.51], [2.07, 15.0, 47.15], [4.37, 13.04, 45.09], [2.78, 15.0, 44.73], [1.64, 15.07, 42.18], [0.03, 13.12, 41.82], [2.34, 15.07, 39.76], [3.94, 13.11, 39.4], [0.47, 13.04, 36.85], [2.07, 15.0, 36.49], [4.38, 13.07, 34.42], [2.7, 14.99, 33.98], [1.6, 14.98, 31.34], [0.09, 12.92, 31.02], [4.09, 9.21, 56.24], [3.07, 11.17, 55.21], [1.64, 11.16, 52.84], [0.03, 9.2, 52.5], [2.34, 11.16, 50.42], [3.94, 9.2, 50.06], [0.47, 9.13, 47.51], [2.07, 11.08, 47.15], [4.37, 9.12, 45.09], [2.78, 11.08, 44.73], [1.64, 11.16, 42.18], [0.03, 9.2, 41.82], [2.34, 11.16, 39.76], [3.94, 9.2, 39.4], [0.47, 9.13, 36.85], [2.07, 11.08, 36.49], [4.38, 9.09, 34.44], [2.85, 11.08, 34.13], [1.25, 10.94, 31.94], [4.48, 9.2, 31.01], [4.09, 5.3, 56.24], [3.07, 7.26, 55.21], [1.64, 7.24, 52.84], [0.03, 5.28, 52.5], [2.34, 7.24, 50.42], [3.94, 5.28, 50.06], [0.47, 5.21, 47.51], [2.07, 7.16, 47.15], [4.37, 5.2, 45.09], [2.78, 7.17, 44.73], [1.64, 7.24, 42.18], [0.03, 5.28, 41.82], [2.34, 7.24, 39.76], [3.94, 5.28, 39.4], [0.47, 5.21, 36.85], [2.07, 7.16, 36.49], [4.33, 5.19, 34.4], [2.72, 7.16, 34.02], [1.44, 7.29, 31.5], [0.12, 5.11, 30.92], [4.09, 1.38, 56.24], [3.07, 3.34, 55.21], [1.64, 3.32, 52.84], [0.03, 1.37, 52.5], [2.34, 3.33, 50.42], [3.94, 1.37, 50.06], [0.47, 1.29, 47.51], [2.07, 3.25, 47.15], [4.37, 1.29, 45.09], [2.78, 3.25, 44.73], [1.64, 3.32, 42.18], [0.03, 1.37, 41.82], [2.34, 3.33, 39.76], [3.94, 1.37, 39.4], [0.47, 1.29, 36.85], [2.07, 3.25, 36.49], [4.37, 1.33, 34.46], [2.69, 3.25, 34.01], [1.49, 3.01, 31.41], [4.51, 0.94, 31.27]], "largest_force_eV_per_A": 0.022}, "run_times": ["structure search with the learned potential PET-MAD and D3 (160 atoms): 249 s on 16 vCPUs (Intel Xeon).", "r²SCAN+rVV10 potentials and edges of a bulk crystal in our DFT code, 2 runs (2 to 8 atoms): 4 to 10 s each on 16 vCPUs (AMD EPYC, Intel Xeon).", "HSE06 band edges of a bulk crystal in our DFT code, 2 runs (2 to 8 atoms): 8 to 9 s each on 16 vCPUs (AMD EPYC).", "r²SCAN+rVV10 relaxation of a slab in our DFT code, 3 runs (60 to 160 atoms): 91 to 725 s each on 16 vCPUs (AMD EPYC).", "r²SCAN+rVV10 single point of a slab in our DFT code (160 atoms): 254 s on 60 vCPUs (Intel Xeon).", "r²SCAN+rVV10 single point of a slab in our DFT code, 2 runs (60 to 100 atoms): 112 to 123 s each on 16 vCPUs (AMD EPYC)."]}